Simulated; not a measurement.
{"formula": "Rb2Cu4Cm4S9", "space_group": "C2/m", "property": "magnetic ground state among collinear orders", "method": {"name": "r²SCAN", "program": "dft", "known_error": "On compounds of Ce, Yb and the actinides in our tests, it told rightly whether a magnet has a net moment or is an antiferromagnet in 29 of 41, and gave moments to 30 of 43 that have no magnetic order."}, "notes": ["The moments are spins alone, and a site's is that within a sphere whose radius is about 0.4 of its atom's shortest bond.", "A label such as Cm1 counts that element's sites, in the structure's order.", "The values with spin–orbit coupling rest on a further run, with no atom moved and the spins started along c. All the others leave it out.", "Nearly all the compounds of Cm from which the hull is built are copies of like elements' compounds, so a missing competing phase is likelier than usual."], "caution": "Some of these results are doubtful; see the notes after them.", "structure": {"cell": {"a": 13.99, "b": 4.005, "c": 16.219, "beta": 109.13}, "sites": [["Rb", "4i", 0.0264, 0, 0.7691], ["Cu", "4i", 0.2483, 0, 0.2275], ["Cu", "4i", 0.4332, 0, 0.5406], ["Cm", "4i", 0.2322, 0, 0.6037], ["Cm", "4i", 0.3457, 0, 0.9465], ["S", "2a", 0, 0, 0], ["S", "4i", 0.1359, 0, 0.4263], ["S", "4i", 0.2986, 0, 0.1029], ["S", "4i", 0.3399, 0, 0.7773], ["S", "4i", 0.3928, 0, 0.3758]], "relaxed_in": "r²SCAN", "starting_structure": "a guess, made by putting other elements into another crystal's structure, with its cell estimated from like compounds, by learned potentials and a fit to DFT's volumes"}, "values": {"magnetic_order": "antiferromagnetic", "kind_of_order_is_decided_in_this_method": true, "net_moment_μB_per_formula_unit": 0.0, "site_moments_μB": {"Cm1": [6.62, -6.62], "Cm2": [6.63, -6.63]}, "with_spin_orbit": {"sizes_of_spin_moments_μB": {"Cm": 6.45}}, "without_it_on_the_same_k_points": {"sizes_of_spin_moments_μB": {"Cm": 6.63}}, "list_of_orders": [{"order": "the ground state's order (spins opposed in none of the Cm1–Cm1 pairs at 4.01 Å, all at 4.08 Å, all of the Cm2–Cm2 pairs at 4.09 Å, all of the Cm1–Cm2 pairs at 5.26 Å, all of the Cm2–Cm2 pairs at 5.72 Å and all of the Cm1–Cm1 pairs at 6.27 Å)", "energy_meV_per_magnetic_atom": -14.4}, {"order": "spins opposed in none of the Cm1–Cm1 pairs at 4.01 Å, all at 4.08 Å, none of the Cm2–Cm2 pairs at 4.09 Å, all of the Cm1–Cm2 pairs at 5.26 Å, none of the Cm2–Cm2 pairs at 5.72 Å and none of the Cm1–Cm1 pairs at 6.27 Å", "energy_meV_per_magnetic_atom": -13.4}, {"order": "spins opposed in none of the Cm1–Cm1 pairs at 4.01 Å, all at 4.08 Å, all of the Cm2–Cm2 pairs at 4.09 Å, none of the Cm1–Cm2 pairs at 5.26 Å, all of the Cm2–Cm2 pairs at 5.72 Å and all of the Cm1–Cm1 pairs at 6.27 Å", "energy_meV_per_magnetic_atom": -12.5}, {"order": "parallel spins", "energy_meV_per_magnetic_atom": 0}]}, "ground_state": {"method": "r²SCAN", "program": "dft", "energy_above_hull_meV_per_atom": 9}, "notes_on_the_results": {"notes": ["By their coarse meshes of k-points, the list's energies can be several meV off.", "The crystal's relaxation began in space group P-1 with 19 atoms in the primitive cell, and ended within 0.03 Å of the higher symmetry of space group C2/m.", "Spins are parallel out to 4.01 Å, and opposed in all of the Cm1–Cm1 pairs at 4.08 Å and in all of the Cm2–Cm2 pairs at 4.09 Å. The spins form alternating (1 0 −1) layers, 2.8 to 3.3 Å apart. The pairs that S bridges at over 140° are Cm–S–Cm at 5.26 Å (150°) and 5.73 Å (180°), all opposed.", "This is the lowest state found from 26 collinear starts. The list's distances and energies, per Cm, are from rougher runs with fewer k-points, on the structure relaxed from parallel spins. With the two compared states relaxed and with the full k-points, this state lies 14.4 meV per Cm below parallel spins. The list leaves out further states, from −12.3 up.", "At its size, the gap in r²SCAN is typically 20 to 40% too narrow, by our tests, and can be under half the real one."]}}